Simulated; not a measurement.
{"series": "P at the Σ5 (310)[001] symmetric tilt boundary of fcc metals", "what_changes": "the host", "about": "These values are gathered from the members' own records, and the series may have further members that aren't given here. A pair of members is compared in the methods that have both. The methods disagree on it if two put it in opposite orders, each by more than any stated margin, and it's otherwise too close to tell if one is within that margin. Signs are counted likewise. A percentage is null where the mean size is within the margin. Agreement between methods doesn't show that they're right.", "quantities": [{"quantity": "segregation energy, in eV: the guest's lowest form at the boundary less its lowest in the bulk, so negative where it's bound", "methods_and_checks": ["r²SCAN relaxations, from a learned potential's search, with the other methods as single points on those structures, scaled to their own lattices. They're at 0 K, with one guest in a small periodic cell. In our tests on 14 cases in metals, twice the area moved the lowest segregation energy by 0.04 eV on average (6% of the mean size, and at most 0.20 eV), and the change in the work of separation by 0.05 eV on average (5% of the mean size, and at most 0.39 eV). Harder searches on other potentials found a form over 0.05 eV lower, in the bulk or at the boundary, in none of 40 random cases, and on the faces in 1 of 40. This sort missed its lab check, of segregation energies in metals. Differences between guests' enthalpies in one metal were off by 0.43 eV, or 139% of their measured size. The median of three of our higher-energy boundaries stood for a polycrystal. Ours is the lowest site's energy at 0 K, while a measurement is made hot, and averages over many sites."], "members": [{"member": "Cu", "r²SCAN": -0.76, "PBEsol": -0.71, "RPBE": -0.65}, {"member": "Rh", "r²SCAN": -1.8, "PBEsol": -1.77, "RPBE": -1.73}, {"member": "Ir", "r²SCAN": -2.36, "PBEsol": -2.26, "RPBE": -2.15}], "agreement": {"margin": 0.05, "all methods": {"on_each_member's_sign": {"agree": 3, "disagree": 0}, "on_each_pair's_order": {"agree": 3, "disagree": 0}}, "PBEsol against r²SCAN": {"on_each_member's_sign": {"agree": 3, "disagree": 0}, "on_each_pair's_order": {"agree": 3, "disagree": 0}, "mean_difference": 0.06, "mean_absolute_difference_as_percent_of_the_mean_size": 3.7, "mean_absolute_difference_in_changes_between_members_as_percent_of_their_mean_size": 4.4}, "RPBE against r²SCAN": {"on_each_member's_sign": {"agree": 3, "disagree": 0}, "on_each_pair's_order": {"agree": 3, "disagree": 0}, "mean_difference": 0.13, "mean_absolute_difference_as_percent_of_the_mean_size": 7.9, "mean_absolute_difference_in_changes_between_members_as_percent_of_their_mean_size": 8.7}}}, {"quantity": "change in the ideal work of separation, in eV for each guest, when the boundary is parted into two free faces, with the guest in its lowest form on or just under either face", "methods_and_checks": ["r²SCAN relaxations, from a learned potential's search, with the other methods as single points on those structures, scaled to their own lattices. They're at 0 K, with one guest in a small periodic cell. In our tests on 14 cases in metals, twice the area moved the lowest segregation energy by 0.04 eV on average (6% of the mean size, and at most 0.20 eV), and the change in the work of separation by 0.05 eV on average (5% of the mean size, and at most 0.39 eV). Harder searches on other potentials found a form over 0.05 eV lower, in the bulk or at the boundary, in none of 40 random cases, and on the faces in 1 of 40. This sort passed its lab check, of the sign of a guest's effect on cohesion in metals. Most of those measurements are loose, and the size of the change is unchecked."], "members": [{"member": "Cu", "r²SCAN": -0.87, "PBEsol": -0.75, "RPBE": -0.7}, {"member": "Rh", "r²SCAN": -0.81, "PBEsol": -0.81, "RPBE": -0.67}, {"member": "Ir", "r²SCAN": -1.96, "PBEsol": -1.85, "RPBE": -1.81}], "agreement": {"margin": 0.05, "all methods": {"on_each_member's_sign": {"agree": 3, "disagree": 0}, "on_each_pair's_order": {"agree": 2, "disagree": 1}}, "PBEsol against r²SCAN": {"on_each_member's_sign": {"agree": 3, "disagree": 0}, "on_each_pair's_order": {"agree": 2, "disagree": 1}, "mean_difference": 0.0767, "mean_absolute_difference_as_percent_of_the_mean_size": 6.3, "mean_absolute_difference_in_changes_between_members_as_percent_of_their_mean_size": 10.4}, "RPBE against r²SCAN": {"on_each_member's_sign": {"agree": 3, "disagree": 0}, "on_each_pair's_order": {"agree": 2, "disagree": 0, "too_close_to_tell": 1}, "mean_difference": 0.153, "mean_absolute_difference_as_percent_of_the_mean_size": 12.6, "mean_absolute_difference_in_changes_between_members_as_percent_of_their_mean_size": 2.6}}}]}